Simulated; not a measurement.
{"formula": "ZrNi6Ga", "space_group": "P4/mmm", "property": "orbital make-up of the electronic states", "method": {"name": "r²SCAN, with Löwdin's projections of the states", "program": "our DFT code", "known_error": "In our tests on 61 crystals, our DFT code and VASP agreed within 0.05 eV on a centre and 1 point on a share nine times in ten, but another choice of orbitals often changes a share by 10 to 60% of itself, and typically moves a centre by 0.1 eV, or by 0.3 for an early metal's d and 0.7 for a metal's p."}, "notes": ["Our DFT code projects the states on free atoms' orbitals, made orthogonal by Löwdin's method, and our own script averages over energy, so counts and shares are approximate.", "A shell's centre is the mean energy of the middle 80% of its filled states, over all its element's atoms, and its marks are the means around their 10% and 90% points. Its count includes its share of the bonds, so a formally empty shell has one too.", "Energies are from the Fermi level, and states are counted down to −12 eV, or −17 for Zr 4d, Ga 4s and Ga 4p. A shell may have gaps between its marks, so its centre is a mean and needn't be a level. Weight in a distant band can pull a mark far out, and the centre too.", "Densities of states are of both spins, and are converged to about 5%, except beside narrow peaks and in dips. Those at the Fermi level are averaged over about 0.1 eV, so beside a steep edge they take in its tail.", "The rest of the states lies in shells that aren't named, such as most elements' outer s, or in no orbital, as between the atoms. Most metals' empty p shells aren't projected on, so their neighbours' counts and shares take in part of that weight."], "caution": "The crystal's structure or ground state is in some doubt; see the notes after the results.", "values": {"filled_shells": {"Zr 4d": {"electrons_per_atom": 3.3, "centre_eV": -3.08, "lower_mark_eV": -4.8, "upper_mark_eV": -1.2}, "Ni 3d": {"electrons_per_atom": 8.9, "centre_eV": -1.91, "lower_mark_eV": -3.5, "upper_mark_eV": -0.6}, "Ga 4s": {"electrons_per_atom": 1.3, "centre_eV": -7.53, "lower_mark_eV": -9.7, "upper_mark_eV": -2.3}, "Ga 4p": {"electrons_per_atom": 2.6, "centre_eV": -4.33, "lower_mark_eV": -6.9, "upper_mark_eV": -1.7}}, "states_at_the_fermi_level_per_eV_per_atom": 0.53, "mean_states_per_eV_per_atom_in_ranges_from_the_fermi_level": {"−1.5 to 0 eV": 1.91, "−0.3 to 0 eV": 0.8, "0 to 0.3 eV": 0.33, "0 to 1.5 eV": 0.51}, "shares_at_the_fermi_level_percent": {"Ni 3d": 89, "Zr 4d": 3, "Ga 4p": 2, "the rest": 6}, "states_at_the_fermi_level_per_eV_per_atom_of_its_element": {"Zr 4d": 0.12, "Ni 3d": 0.63, "Ga 4s": 0.012, "Ga 4p": 0.085}}, "structure": {"cell": {"a": 3.673, "c": 7.071}, "sites": [["Zr", "1a", 0, 0, 0], ["Ni", "1c", 0.5, 0.5, 0], ["Ni", "1d", 0.5, 0.5, 0.5], ["Ni", "4i", 0, 0.5, 0.2654], ["Ga", "1b", 0, 0, 0.5]], "relaxed_in": "r²SCAN", "starting_structure": "a guess, made by putting other elements into another crystal's structure, and relaxing or resizing it with learned potentials"}, "ground_state": {"method": "r²SCAN", "program": "our DFT code", "energy_above_hull_meV_per_atom": 8, "magnetic_order": "ferromagnetic"}, "notes_on_the_results": {"notes": ["Within 1.5 eV of the Fermi level the density of states, per eV and atom and averaged over about 0.1 eV, is highest (3.06) at −1.40 eV. Within 1.5 eV of the Fermi level it is lowest (0.22) at +0.55 eV.", "The remaining notes are on the crystal's structure and ground state.", "DFT often gives a metal weak moments that the real one lacks, so this one's may not be real."]}, "run_times": {"this_property": ["Our DFT code, r²SCAN single point with density of states (8 atoms, 500 k-points, 3,240-point k-mesh for the density of states, spin-polarised): 39 s on 16 vCPUs (AMD EPYC)."]}}